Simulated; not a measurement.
{"material": "Pmn2₁ Ag₃PS₄(010) on R-3m Bi₂Te₃(0001)", "family": "junctions of semiconductors and insulators", "design": {"substrate": "Bi2Te3", "film": "Ag3PS4", "fit": 1}, "method": "One abrupt interface between two stoichiometric slabs in vacuum, at 0 K, with the film strained to the substrate. Indices are on the axes of each space group's standard setting. Each crystal was relaxed beforehand in r²SCAN+rVV10 in VASP. The learned potential PET-MAD ranked its faces and endings, and with D3 chose the arrangement, and but for magnetic metals and some other magnets set the film's thinning and inner displacements and each slab's far face, which DFT holds as they are. r²SCAN+rVV10 in our DFT code (PAW, 480 eV, dipole correction) relaxed up to 6 Å on each side of the interface, and the same atoms of each slab alone, for up to three pairs of endings. The values are those of the pair with the highest work of separation less the cost of its two cuts, which is the potential's less what the bare slabs gain in DFT. Band edges are those of the unstrained bulk crystals in HSE06, plus any spin–orbit shift, lined up by the atoms' potentials in each slab's middle, and followed to the interface along any field there. The spin–orbit shifts of Bi₂Te₃ are HSE06's own, on that build. They're how far the whole zone's edges move, against the mean potential, when the coupling is turned on. The spin–orbit shifts of Ag₃PS₄ are from r²SCAN in VASP.", "check_against_measurements": {"summary": "The valence offsets were compared with published measurements on 103 pairs, whatever face was measured, and the conduction offsets on 40, many of them derived from measured gaps. They were 0.91 and 0.93 eV off (root mean square). Half of the valence offsets were within 0.38 eV, but 19 missed by over 1 eV, and the worst by 3.9 eV. Sorted afterwards, those with a face that is said to be made neutral by a partly filled plane, or with a warning of a field, did no better than predicting no change, and those with a gap of over 6 eV were about 1.2 eV off. The work and the dipole are unchecked. About a fifth of the library was added after this comparison: most of its magnets, ordered alloys and semimetals, every crystal of over 24 atoms, and those with Pr, Nd or a noble gas.", "properties": {"valence offset": {"bar": "missed, with a mean error in a change of 0.92 eV, against a bar of 0.35 and 1.76 for predicting no change", "least_change_taken_as_resolved": "0.95 eV"}, "conduction offset": {"bar": "missed, with a mean error in a change of 0.70 eV, against a bar of 0.35 and 1.42 for predicting no change", "least_change_taken_as_resolved": "0.95 eV"}}}, "known_limit": "Our DFT code often warns that a k-mesh, which is shifted off Γ, lacks the crystal's symmetry. For 107 bulk crystals with that warning, the HSE06 gaps were within 0.1 eV of VASP's. Its effect on the slabs is untested.", "warnings": ["Nothing tests how far the two crystals would react in time, or whether this interface could be grown. Other faces, endings or oxygen contents can give very different values."], "caution": "Some of these results are doubtful; see the notes after them.", "substrate": {"formula": "Bi2Te3", "space_group": "R-3m", "lattice_lengths_A": [4.393, 4.393, 31.582], "face": "(0001)", "cells_in_the_ending": 1, "outer_planes_before_relaxing": "Te, Bi at 1.7 Å", "on_the_relaxed_bare_face": "each element's outermost atom lies at a depth of 0.0 Å for Te and 1.7 Å for Bi", "hse06_gap_eV": 0.08, "r2scan_rvv10_gap_without_spin_orbit_coupling_eV": 0.72, "spin_orbit_coupling_included": true, "bare_ionisation_energy_eV": 5.3, "bare_electron_affinity_eV": 5.21}, "film": {"formula": "Ag3PS4", "space_group": "Pmn2_1", "lattice_lengths_A": [7.557, 6.855, 6.489], "face": "(010)", "cells_in_the_ending": 1, "outer_planes_before_relaxing": "S₂, Ag₂ at 0.3 Å, PS at 1.0 Å, Ag at 1.4 Å", "on_the_relaxed_bare_face": "each element's outermost atom lies at a depth of 0.0 Å for S, 0.9 Å for Ag and 1.0 Å for P", "note": "The lattice lengths are the unstrained crystal's, and the bare levels the strained film's.", "hse06_gap_eV": 2.3, "r2scan_rvv10_gap_without_spin_orbit_coupling_eV": 1.55, "spin_orbit_coupling_included": true, "bare_ionisation_energy_eV": 6.16, "bare_electron_affinity_eV": 3.87}, "fit": "2 cells of Ag₃PS₄(010) on 6 of Bi₂Te₃(0001), with [100] along [10-10], in 100.3 Å² and 218 atoms; the film is strained by +1.6% and +0.7% in the plane and −1.0% along its normal", "values": {"valence_offset_eV": -0.52, "conduction_offset_eV": 1.69, "work_of_separation_J_per_m2": 0.28, "shortest_distance_across_A": 3.14, "interface_dipole_eV": 0.34, "alignment": "straddling (type I), with the lower conduction edge in Bi₂Te₃ and the higher valence edge in Bi₂Te₃"}, "standard_errors": {}, "definitions": {"valence_offset_eV": "The film's valence edge less the substrate's.", "conduction_offset_eV": "The film's conduction edge less the substrate's.", "work_of_separation_J_per_m2": "The energy to part the interface into two relaxed slabs, with the film still strained.", "shortest_distance_across_A": "The shortest distance between an atom of the substrate and one of the film.", "interface_dipole_eV": "How far joining raises the film's levels against the substrate's, from where a common vacuum level puts them."}, "search": ["the learned potential PET-MAD, with D3's dispersion, relaxed 32 placings, and has a work of separation of 0.27 J/m² for this one", "Bi₂Te₃ ends, before relaxing and in one cell of its face, in Te, Bi at 1.7 Å", "Ag₃PS₄ ends, before relaxing and in one cell of its face, in S₂, Ag₂ at 0.3 Å, PS at 1.0 Å, Ag at 1.4 Å"], "other_endings": [], "bonding": "shortest distance across 3.14 Å (Ag–Te, the film's atom first); contacts within 1.17 times their covalent radii and 0.7 Å of both atoms' shortest: Ag–Te 1.0 per nm² at 3.14 Å", "structure": {"cell_A": [[0.0, 7.609, 0.0], [-13.18, 0.0, 0.0], [0.0, 0.0, 71.68]], "symbols": "Te Bi Te Bi Te Te Bi Te Bi Te Te Bi Te Bi Te Te Bi Te Bi Te Te Bi Te Bi Te Te Bi Te Bi Te Te Bi Te Bi Te Te Bi Te Bi Te Te Bi Te Bi Te Te Bi Te Bi Te Te Bi Te Bi Te Te Bi Te Bi Te Te Bi Te Bi Te Te Bi Te Bi Te Te Bi Te Bi Te Te Bi Te Bi Te Te Bi Te Bi Te Te Bi Te Bi Te S S Ag Ag P S Ag S S Ag S P Ag Ag S S S S Ag Ag P S Ag S S Ag S P Ag Ag S S S S Ag Ag P S Ag S S Ag S P Ag Ag S S S S Ag Ag P S Ag S S Ag S P Ag Ag S S S S Ag Ag P S Ag S S Ag S P Ag Ag S S S S Ag Ag P S Ag S S Ag S P Ag Ag S S S S Ag Ag P S Ag S S Ag S P Ag Ag S S S S Ag Ag P S Ag S S Ag S P Ag Ag S S", "substrate_atoms": 90, "positions_from_the_learned_potential_A": [[-8.78, 0.0, 7.61], [-6.58, 1.27, 9.32], [-8.78, 2.54, 11.38], [-8.79, 0.0, 13.42], [-6.59, 1.27, 15.14], [-8.79, 2.54, 18.15], [-6.59, 3.8, 19.87], [-6.59, 1.27, 21.91], [-8.79, 2.54, 23.94], [-6.59, 3.8, 25.66], [-6.59, 1.27, 28.68], [-8.79, 2.54, 30.39], [-8.81, 7.6, 32.43], [-6.62, 1.22, 34.48], [-8.78, 2.51, 36.21], [-10.98, 3.81, 7.61], [-8.78, 5.08, 9.32], [-10.98, 6.34, 11.38], [-10.98, 3.8, 13.42], [-8.79, 5.07, 15.14], [-10.98, 6.34, 18.15], [-8.79, 7.61, 19.87], [-8.79, 5.07, 21.91], [-10.98, 6.34, 23.94], [-8.79, 7.61, 25.66], [-8.79, 5.07, 28.68], [-10.98, 6.34, 30.39], [-11.01, 3.82, 32.46], [-8.76, 5.04, 34.49], [-10.95, 6.33, 36.15], [-4.39, 0.0, 7.61], [-2.19, 1.27, 9.32], [-4.39, 2.54, 11.38], [-4.39, 0.0, 13.42], [-2.2, 1.27, 15.14], [-4.39, 2.54, 18.15], [-2.2, 3.8, 19.87], [-2.2, 1.27, 21.91], [-4.39, 2.54, 23.94], [-2.2, 3.8, 25.66], [-2.2, 1.27, 28.68], [-4.39, 2.54, 30.39], [-4.41, 0.02, 32.38], [-2.19, 1.24, 34.44], [-4.38, 2.54, 36.05], [-6.58, 3.81, 7.61], [-4.39, 5.08, 9.32], [-6.59, 6.34, 11.38], [-6.59, 3.8, 13.42], [-4.39, 5.07, 15.14], [-6.59, 6.34, 18.15], [-4.39, 7.61, 19.87], [-4.39, 5.07, 21.91], [-6.59, 6.34, 23.94], [-4.39, 7.61, 25.66], [-4.39, 5.07, 28.68], [-6.59, 6.34, 30.39], [-6.56, 3.81, 32.45], [-4.42, 5.1, 34.51], [-6.62, 6.33, 36.26], [-13.17, 0.0, 7.61], [-10.98, 1.27, 9.32], [-13.18, 2.54, 11.38], [-13.18, 0.0, 13.42], [-10.98, 1.27, 15.14], [-13.18, 2.54, 18.15], [-10.98, 3.8, 19.87], [-10.98, 1.27, 21.91], [-13.18, 2.54, 23.94], [-10.98, 3.8, 25.66], [-10.98, 1.27, 28.68], [-0.0, 2.54, 30.39], [-13.16, 7.6, 32.42], [-10.99, 1.27, 34.49], [-0.05, 2.51, 36.17], [-2.19, 3.81, 7.61], [-13.17, 5.08, 9.32], [-2.19, 6.34, 11.38], [-2.2, 3.8, 13.42], [-0.0, 5.07, 15.14], [-2.2, 6.34, 18.15], [-0.0, 7.61, 19.87], [-0.0, 5.07, 21.91], [-2.2, 6.34, 23.94], [-0.0, 7.61, 25.66], [-13.18, 5.07, 28.68], [-2.2, 6.34, 30.39], [-2.2, 3.81, 32.45], [-0.01, 5.05, 34.53], [-2.19, 6.38, 36.31], [-1.32, 4.65, 64.07], [-1.32, 0.38, 64.06], [-12.27, 4.33, 63.11], [-12.27, 0.68, 63.11], [-8.53, 6.32, 63.05], [-10.59, 6.31, 63.07], [-1.62, 2.52, 62.64], [-10.92, 2.51, 62.13], [-1.09, 6.32, 61.14], [-11.63, 6.31, 60.72], [-0.68, 2.51, 60.26], [-11.81, 2.51, 60.27], [-8.7, 4.64, 59.6], [-8.7, 0.38, 59.61], [-11.15, 4.19, 59.28], [-11.15, 0.83, 59.27], [-1.26, 4.63, 57.15], [-1.26, 0.38, 57.15], [-11.98, 4.23, 56.83], [-11.98, 0.79, 56.84], [-8.52, 6.31, 56.13], [-10.56, 6.31, 56.14], [-1.69, 2.51, 55.81], [-10.92, 2.51, 55.36], [-1.03, 6.31, 54.28], [-11.57, 6.31, 53.82], [-0.68, 2.51, 53.5], [-11.81, 2.51, 53.51], [-8.69, 4.6, 52.8], [-8.69, 0.42, 52.8], [-11.15, 4.19, 52.49], [-11.15, 0.83, 52.49], [-1.26, 4.63, 50.36], [-1.26, 0.38, 50.36], [-11.98, 4.23, 50.05], [-11.98, 0.79, 50.05], [-8.52, 6.31, 49.35], [-10.56, 6.31, 49.36], [-1.69, 2.51, 49.03], [-10.92, 2.51, 48.58], [-1.03, 6.31, 47.5], [-11.57, 6.31, 47.04], [-0.68, 2.51, 46.71], [-11.81, 2.51, 46.72], [-8.69, 4.6, 46.01], [-8.69, 0.42, 46.02], [-11.15, 4.19, 45.71], [-11.15, 0.83, 45.71], [-1.26, 4.63, 43.58], [-1.26, 0.38, 43.58], [-12.0, 4.24, 43.26], [-12.0, 0.82, 43.28], [-8.52, 6.31, 42.58], [-10.57, 6.33, 42.6], [-1.7, 2.53, 42.2], [-10.95, 2.53, 41.79], [-1.06, 6.27, 40.69], [-11.62, 6.28, 40.28], [-0.67, 2.17, 39.9], [-11.8, 2.41, 39.91], [-9.1, 4.65, 39.61], [-8.7, 0.75, 39.66], [-11.34, 4.12, 38.84], [-11.06, 0.78, 38.92], [-7.9, 4.65, 64.07], [-7.91, 0.38, 64.06], [-5.68, 4.33, 63.11], [-5.68, 0.68, 63.11], [-1.94, 6.32, 63.05], [-4.0, 6.31, 63.07], [-8.21, 2.52, 62.64], [-4.33, 2.51, 62.13], [-7.68, 6.32, 61.14], [-5.04, 6.31, 60.72], [-7.27, 2.51, 60.26], [-5.22, 2.51, 60.27], [-2.11, 4.64, 59.6], [-2.11, 0.38, 59.61], [-4.56, 4.19, 59.28], [-4.56, 0.83, 59.27], [-7.85, 4.63, 57.15], [-7.85, 0.38, 57.15], [-5.39, 4.23, 56.83], [-5.4, 0.79, 56.84], [-1.93, 6.31, 56.13], [-3.97, 6.31, 56.14], [-8.28, 2.51, 55.81], [-4.33, 2.51, 55.36], [-7.62, 6.31, 54.28], [-4.98, 6.31, 53.82], [-7.27, 2.51, 53.5], [-5.22, 2.51, 53.51], [-2.1, 4.6, 52.8], [-2.1, 0.42, 52.8], [-4.56, 4.19, 52.49], [-4.56, 0.83, 52.49], [-7.85, 4.63, 50.36], [-7.85, 0.38, 50.36], [-5.39, 4.23, 50.05], [-5.4, 0.79, 50.05], [-1.93, 6.31, 49.35], [-3.97, 6.31, 49.36], [-8.28, 2.51, 49.03], [-4.33, 2.51, 48.58], [-7.62, 6.31, 47.5], [-4.98, 6.31, 47.04], [-7.27, 2.51, 46.71], [-5.22, 2.51, 46.72], [-2.1, 4.6, 46.01], [-2.1, 0.42, 46.02], [-4.56, 4.19, 45.71], [-4.56, 0.83, 45.71], [-7.85, 4.63, 43.58], [-7.85, 0.38, 43.58], [-5.41, 4.2, 43.26], [-5.42, 0.78, 43.27], [-1.93, 6.31, 42.57], [-3.97, 6.3, 42.61], [-8.31, 2.48, 42.16], [-4.33, 2.48, 41.83], [-7.67, 6.33, 40.69], [-5.04, 6.3, 40.31], [-7.21, 2.75, 39.87], [-5.16, 2.55, 39.93], [-2.07, 4.21, 39.69], [-2.37, 0.15, 39.17], [-4.43, 4.21, 38.97], [-4.72, 0.81, 38.91]], "relaxed_positions_A": [[-8.78, 0.0, 7.61], [-6.58, 1.27, 9.32], [-8.78, 2.54, 11.38], [-8.79, 0.0, 13.42], [-6.59, 1.27, 15.14], [-8.79, 2.54, 18.15], [-6.59, 3.8, 19.87], [-6.59, 1.27, 21.91], [-8.79, 2.54, 23.94], [-6.59, 3.8, 25.66], [-6.59, 1.27, 28.68], [-8.79, 2.54, 30.39], [-8.8, 7.59, 32.43], [-6.61, 1.24, 34.47], [-8.77, 2.51, 36.21], [-10.98, 3.81, 7.61], [-8.78, 5.08, 9.32], [-10.98, 6.34, 11.38], [-10.98, 3.8, 13.42], [-8.79, 5.07, 15.14], [-10.98, 6.34, 18.15], [-8.79, 7.61, 19.87], [-8.79, 5.07, 21.91], [-10.98, 6.34, 23.94], [-8.79, 7.61, 25.66], [-8.79, 5.07, 28.68], [-10.98, 6.34, 30.39], [-11.01, 3.81, 32.47], [-8.76, 5.05, 34.49], [-10.95, 6.32, 36.16], [-4.39, 0.0, 7.61], [-2.19, 1.27, 9.32], [-4.39, 2.54, 11.38], [-4.39, 0.0, 13.42], [-2.2, 1.27, 15.14], [-4.39, 2.54, 18.15], [-2.2, 3.8, 19.87], [-2.2, 1.27, 21.91], [-4.39, 2.54, 23.94], [-2.2, 3.8, 25.66], [-2.2, 1.27, 28.68], [-4.39, 2.54, 30.39], [-4.41, 0.0, 32.4], [-2.19, 1.25, 34.43], [-4.38, 2.53, 36.05], [-6.58, 3.81, 7.61], [-4.39, 5.08, 9.32], [-6.59, 6.34, 11.38], [-6.59, 3.8, 13.42], [-4.39, 5.07, 15.14], [-6.59, 6.34, 18.15], [-4.39, 7.61, 19.87], [-4.39, 5.07, 21.91], [-6.59, 6.34, 23.94], [-4.39, 7.61, 25.66], [-4.39, 5.07, 28.68], [-6.59, 6.34, 30.39], [-6.56, 3.81, 32.46], [-4.41, 5.09, 34.51], [-6.62, 6.33, 36.24], [-13.17, 0.0, 7.61], [-10.98, 1.27, 9.32], [-13.18, 2.54, 11.38], [-13.18, 0.0, 13.42], [-10.98, 1.27, 15.14], [-13.18, 2.54, 18.15], [-10.98, 3.8, 19.87], [-10.98, 1.27, 21.91], [-13.18, 2.54, 23.94], [-10.98, 3.8, 25.66], [-10.98, 1.27, 28.68], [0.0, 2.54, 30.39], [-13.16, 7.59, 32.42], [-10.98, 1.27, 34.49], [-0.04, 2.5, 36.16], [-2.19, 3.81, 7.61], [-13.17, 5.08, 9.32], [-2.19, 6.34, 11.38], [-2.2, 3.8, 13.42], [0.0, 5.07, 15.14], [-2.2, 6.34, 18.15], [0.0, 7.61, 19.87], [0.0, 5.07, 21.91], [-2.2, 6.34, 23.94], [0.0, 7.61, 25.66], [-13.18, 5.07, 28.68], [-2.2, 6.34, 30.39], [-2.2, 3.81, 32.45], [0.0, 5.06, 34.51], [-2.19, 6.38, 36.32], [-1.3, 4.64, 64.06], [-1.31, 0.38, 64.05], [-12.26, 4.32, 63.1], [-12.26, 0.67, 63.1], [-8.52, 6.31, 63.03], [-10.58, 6.3, 63.06], [-1.61, 2.52, 62.62], [-10.91, 2.5, 62.12], [-1.08, 6.31, 61.12], [-11.62, 6.31, 60.7], [-0.67, 2.5, 60.25], [-11.8, 2.5, 60.26], [-8.69, 4.63, 59.59], [-8.69, 0.38, 59.59], [-11.14, 4.18, 59.26], [-11.14, 0.83, 59.26], [-1.25, 4.63, 57.13], [-1.25, 0.37, 57.13], [-11.97, 4.22, 56.82], [-11.97, 0.79, 56.82], [-8.51, 6.31, 56.12], [-10.55, 6.31, 56.13], [-1.68, 2.5, 55.8], [-10.91, 2.5, 55.35], [-1.02, 6.31, 54.27], [-11.55, 6.31, 53.81], [-0.67, 2.51, 53.48], [-11.8, 2.5, 53.49], [-8.68, 4.59, 52.78], [-8.68, 0.42, 52.79], [-11.14, 4.18, 52.48], [-11.14, 0.83, 52.48], [-1.25, 4.63, 50.35], [-1.25, 0.37, 50.35], [-11.97, 4.22, 50.04], [-11.97, 0.79, 50.04], [-8.51, 6.31, 49.34], [-10.55, 6.31, 49.34], [-1.68, 2.5, 49.02], [-10.91, 2.5, 48.56], [-1.02, 6.31, 47.48], [-11.55, 6.31, 47.03], [-0.67, 2.51, 46.7], [-11.8, 2.5, 46.71], [-8.68, 4.59, 46.0], [-8.68, 0.42, 46.0], [-11.14, 4.18, 45.7], [-11.14, 0.83, 45.69], [-1.25, 4.63, 43.57], [-1.25, 0.37, 43.57], [-12.0, 4.25, 43.26], [-11.99, 0.79, 43.27], [-8.51, 6.31, 42.56], [-10.55, 6.32, 42.59], [-1.74, 2.51, 42.23], [-10.95, 2.52, 41.82], [-1.06, 6.27, 40.67], [-11.64, 6.26, 40.26], [-0.67, 2.16, 39.93], [-11.8, 2.4, 39.93], [-9.11, 4.63, 39.6], [-8.71, 0.78, 39.64], [-11.34, 4.11, 38.85], [-11.07, 0.76, 38.94], [-7.89, 4.64, 64.06], [-7.9, 0.38, 64.05], [-5.67, 4.32, 63.1], [-5.67, 0.67, 63.1], [-1.93, 6.31, 63.03], [-3.99, 6.3, 63.06], [-8.2, 2.52, 62.62], [-4.32, 2.5, 62.12], [-7.67, 6.31, 61.12], [-5.03, 6.31, 60.7], [-7.26, 2.5, 60.25], [-5.21, 2.5, 60.26], [-2.1, 4.63, 59.59], [-2.1, 0.38, 59.59], [-4.55, 4.18, 59.26], [-4.55, 0.83, 59.26], [-7.84, 4.63, 57.13], [-7.84, 0.37, 57.13], [-5.38, 4.22, 56.82], [-5.38, 0.79, 56.82], [-1.92, 6.31, 56.12], [-3.96, 6.31, 56.13], [-8.27, 2.5, 55.8], [-4.32, 2.5, 55.35], [-7.61, 6.31, 54.27], [-4.96, 6.31, 53.81], [-7.26, 2.51, 53.48], [-5.21, 2.5, 53.49], [-2.09, 4.59, 52.78], [-2.09, 0.42, 52.79], [-4.55, 4.18, 52.48], [-4.55, 0.83, 52.48], [-7.84, 4.63, 50.35], [-7.84, 0.37, 50.35], [-5.38, 4.22, 50.04], [-5.38, 0.79, 50.04], [-1.92, 6.31, 49.34], [-3.96, 6.31, 49.34], [-8.27, 2.5, 49.02], [-4.32, 2.5, 48.56], [-7.61, 6.31, 47.48], [-4.96, 6.31, 47.03], [-7.26, 2.51, 46.7], [-5.21, 2.5, 46.71], [-2.09, 4.59, 46.0], [-2.09, 0.42, 46.0], [-4.55, 4.18, 45.7], [-4.55, 0.83, 45.69], [-7.84, 4.63, 43.57], [-7.84, 0.37, 43.57], [-5.4, 4.22, 43.26], [-5.41, 0.74, 43.26], [-1.91, 6.31, 42.55], [-3.95, 6.3, 42.61], [-8.35, 2.5, 42.18], [-4.34, 2.47, 41.86], [-7.67, 6.33, 40.67], [-5.07, 6.31, 40.32], [-7.21, 2.75, 39.89], [-5.15, 2.54, 39.96], [-2.08, 4.18, 39.68], [-2.36, 0.16, 39.13], [-4.44, 4.23, 39.01], [-4.72, 0.81, 38.93]], "largest_force_eV_per_A": 0.03}, "notes_on_the_results": {"warnings": ["Spin–orbit coupling may close or invert Bi₂Te₃'s gap, so its edges may be out by a few tenths of an eV.", "The comparison with measurements had no search of the whole zone, and took every spin–orbit shift from r²SCAN, so it doesn't test how the edges of Bi₂Te₃ are found here."]}, "run_times": ["structure search with the learned potential PET-MAD and D3 (218 atoms): 337 s on 16 vCPUs (AMD EPYC).", "r²SCAN+rVV10 potentials and edges of a bulk crystal in our DFT code, 2 runs (5 to 16 atoms): 7 to 18 s each on 16 vCPUs (AMD EPYC, Intel Xeon).", "HSE06 band edges of a bulk crystal in our DFT code, 2 runs (5 to 16 atoms): 8 to 10 s each on 16 vCPUs (AMD EPYC).", "r²SCAN+rVV10 relaxation of a slab in our DFT code, 3 runs (90 to 218 atoms): 95 to 1,157 s each on 16 vCPUs (Intel Xeon).", "r²SCAN+rVV10 single point of a slab in our DFT code (218 atoms): 291 s on 60 vCPUs (Intel Xeon).", "r²SCAN+rVV10 single point of a slab in our DFT code, 2 runs (90 to 128 atoms): 89 to 279 s each on 16 vCPUs (AMD EPYC, Intel Xeon).", "HSE06 band edges of Bi₂Te₃, at listed points and over the zone, in our DFT code (5 atoms): 14 s on 16 vCPUs (AMD EPYC).", "HSE06 band edges of Bi₂Te₃ over the zone, without and with spin–orbit coupling, each started from r²SCAN, in our DFT code (5 atoms): 174 s on 16 vCPUs (Intel Xeon).", "HSE06 band edges of Ag₃PS₄, at listed points and over the zone, in our DFT code (16 atoms): 15 s on 16 vCPUs (Intel Xeon)."]}